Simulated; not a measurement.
{"formula": "Mn5ON4", "space_group": "Immm", "property": "orbital make-up of the electronic states", "method": {"name": "r²SCAN, with Löwdin's projections of the states", "program": "our DFT code", "known_error": "In our tests on 61 crystals, our DFT code and VASP agreed within 0.05 eV on a centre and 1 point on a share nine times in ten, but another choice of orbitals often changes a share by 10 to 60% of itself, and typically moves a centre by 0.1 eV, or by 0.3 for an early metal's d and 0.7 for a metal's p."}, "notes": ["Our DFT code projects the states on free atoms' orbitals, made orthogonal by Löwdin's method, and our own script averages over energy, so counts and shares are approximate.", "A shell's centre is the mean energy of the middle 80% of its filled states, over all its element's atoms, and its marks are the means around their 10% and 90% points. Its count includes its share of the bonds, so a formally empty shell has one too.", "What a shell has below the lowest energy that is counted, as in the 2s bands of N, O and F, is left out, so its count can be short.", "Energies are from the Fermi level, and states are counted down to −12 eV. A shell may have gaps between its marks, so its centre is a mean and needn't be a level. Weight in a distant band can pull a mark far out, and the centre too.", "Densities of states are of both spins, and are converged to about 5%, except beside narrow peaks and in dips. Those at the Fermi level are averaged over about 0.1 eV, so beside a steep edge they take in its tail.", "The rest of the states lies in shells that aren't named, such as most elements' outer s, or in no orbital, as between the atoms. Most metals' empty p shells aren't projected on, so their neighbours' counts and shares take in part of that weight.", "The remaining notes are on the crystal's structure and ground state.", "r²SCAN can give a metal moments that are too large, or that the real one lacks, and can choose the wrong order.", "r²SCAN's large moments on Mn made several metals' volumes over 5% too large in our tests."], "caution": "The crystal's structure or ground state is in some doubt; see the notes after the results.", "values": {"filled_shells": {"Mn 3d": {"electrons_per_atom": 5.2, "centre_eV": -3.76, "lower_mark_eV": -6.5, "upper_mark_eV": -1.4}, "O 2p": {"electrons_per_atom": 5.2, "centre_eV": -5.89, "lower_mark_eV": -7.6, "upper_mark_eV": -2.5}, "N 2p": {"electrons_per_atom": 4.4, "centre_eV": -4.96, "lower_mark_eV": -7.3, "upper_mark_eV": -1.9}}, "states_at_the_fermi_level_per_eV_per_atom": 0.32, "mean_states_per_eV_per_atom_in_ranges_from_the_fermi_level": {"−1.5 to 0 eV": 0.29, "−0.3 to 0 eV": 0.28, "0 to 0.3 eV": 0.34, "0 to 1.5 eV": 0.38}, "shares_at_the_fermi_level_percent": {"Mn 3d": 60, "N 2p": 28, "O 2p": 5, "the rest": 7}, "states_at_the_fermi_level_per_eV_per_atom_of_its_element": {"Mn 3d": 0.38, "O 2p": 0.16, "N 2p": 0.22}}, "structure": {"cell": {"a": 2.98, "b": 4.256, "c": 14.968}, "sites": [["Mn", "2a", 0, 0, 0], ["Mn", "4i", 0, 0, 0.199], ["Mn", "4i", 0, 0, 0.3925], ["O", "2d", 0.5, 0, 0.5], ["N", "4j", 0.5, 0, 0.1016], ["N", "4j", 0.5, 0, 0.2968]], "relaxed_in": "r²SCAN", "starting_structure": "a guess, made by putting other elements into another crystal's structure, and relaxing or resizing it with learned potentials"}, "ground_state": {"method": "r²SCAN", "program": "our DFT code", "energy_above_hull_meV_per_atom": 25, "magnetic_order": "antiferromagnetic"}, "notes_on_the_results": {"notes": ["Within 1.5 eV of the Fermi level the density of states, per eV and atom and averaged over about 0.1 eV, is highest (0.66) at the upper end of that range. Within 1.5 eV of the Fermi level it is lowest (0.25) at −0.30 eV.", "The remaining notes are on the crystal's structure and ground state.", "In its magnetic order, a distortion strains the crystal by up to 0.6% and shifts atoms by up to 0.02 Å, which is averaged out in the structure that is given."]}, "run_times": {"this_property": ["Our DFT code, r²SCAN single point with density of states (20 atoms, 486 k-points, 2,816-point k-mesh for the density of states, spin-polarised): 3.8 min on 16 vCPUs (AMD EPYC)."]}}